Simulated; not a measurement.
{"series": "Adsorption of the hydrogen halides on fluorinated α-Al₂O₃(0001), with 15.3 bridging F per nm²", "what_changes": "the halogen", "about": "These values are gathered from the members' own records, and the series may have further members that aren't given here. A pair of members is compared in the methods that have both. The methods disagree on it if two put it in opposite orders, each by more than any stated margin, and it's otherwise too close to tell if one is within that margin. Signs are counted likewise. A percentage is null where the mean size is within the margin. Agreement between methods doesn't show that they're right.", "quantities": [{"quantity": "adsorption energy, in eV", "methods_and_checks": ["Plane-wave PAW DFT, with one adsorbate in a periodic slab's cell. A learned potential proposed the poses, r²SCAN+rVV10 relaxed the best, and the other functionals took its lowest structure, which they relaxed again on metals and left as it was elsewhere, so another form may be lower in them. Each value is for the lowest structure found in which the adsorbate stays whole, counted from the clean slab and the free adsorbate, and is negative for binding. A member that reacted in every start, or in effect in its lowest structure, is missing. Reactions weren't searched for and no barrier was calculated, so a member with no remark on a lower product may be only metastable too. Members can also differ in their cell, as each one's coverage shows, and unlike surfaces in their slab's thickness and in how fully they're ended."], "members": [{"member": "HF", "note": "0.7 per nm²; hydrogen-bonded; its class is unchecked against measurements", "r²SCAN+rVV10": -0.16, "rev-vdW-DF2": -0.12, "RPBE-D3": -0.14, "HSE06-D3": -0.14, "ωB97M-V": -0.13}, {"member": "HCl", "note": "0.7 per nm²; no bond to the surface; its class is unchecked against measurements", "r²SCAN+rVV10": -0.15, "rev-vdW-DF2": -0.13, "RPBE-D3": -0.17, "HSE06-D3": -0.18, "ωB97M-V": -0.15}, {"member": "HBr", "note": "0.7 per nm²; no bond to the surface; its class is unchecked against measurements", "r²SCAN+rVV10": -0.16, "rev-vdW-DF2": -0.13, "RPBE-D3": -0.17, "HSE06-D3": -0.21, "ωB97M-V": -0.16}, {"member": "HI", "note": "0.7 per nm²; no bond to the surface; its class is unchecked against measurements", "r²SCAN+rVV10": -0.16, "rev-vdW-DF2": -0.14, "RPBE-D3": -0.18, "HSE06-D3": -0.24, "ωB97M-V": -0.17}], "agreement": {"margin": 0.05, "all methods": {"on_each_member's_sign": {"agree": 4, "disagree": 0}, "on_each_pair's_order": {"agree": 0, "disagree": 0, "too_close_to_tell": 6}}, "rev-vdW-DF2 against r²SCAN+rVV10": {"on_each_member's_sign": {"agree": 4, "disagree": 0}, "on_each_pair's_order": {"agree": 0, "disagree": 0, "too_close_to_tell": 6}, "mean_difference": 0.0275, "mean_absolute_difference_as_percent_of_the_mean_size": 17.5, "mean_absolute_difference_in_changes_between_members_as_percent_of_their_mean_size": null}, "RPBE-D3 against r²SCAN+rVV10": {"on_each_member's_sign": {"agree": 4, "disagree": 0}, "on_each_pair's_order": {"agree": 0, "disagree": 0, "too_close_to_tell": 6}, "mean_difference": -0.0075, "mean_absolute_difference_as_percent_of_the_mean_size": 11.1, "mean_absolute_difference_in_changes_between_members_as_percent_of_their_mean_size": null}, "HSE06-D3 against r²SCAN+rVV10": {"on_each_member's_sign": {"agree": 4, "disagree": 0}, "on_each_pair's_order": {"agree": 0, "disagree": 0, "too_close_to_tell": 6}, "mean_difference": -0.035, "mean_absolute_difference_as_percent_of_the_mean_size": 28.6, "mean_absolute_difference_in_changes_between_members_as_percent_of_their_mean_size": null}, "ωB97M-V against r²SCAN+rVV10": {"on_each_member's_sign": {"agree": 4, "disagree": 0}, "on_each_pair's_order": {"agree": 0, "disagree": 0, "too_close_to_tell": 6}, "mean_difference": 0.005, "mean_absolute_difference_as_percent_of_the_mean_size": 6.3, "mean_absolute_difference_in_changes_between_members_as_percent_of_their_mean_size": null}}}]}